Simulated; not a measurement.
{"material": "F-43m ScPtSb(110) on I-42m Cu₂ZnGeS₄(110)", "family": "junctions of semiconductors and insulators", "design": {"substrate": "Cu2ZnGeS4", "film": "ScPtSb", "fit": 1}, "method": "One abrupt interface between two stoichiometric slabs in vacuum, at 0 K, with the film strained to the substrate. Indices are on the axes of each space group's standard setting. Each crystal was relaxed beforehand in r²SCAN+rVV10 in VASP. The learned potential PET-MAD ranked its faces and endings, and with D3 chose the arrangement, and but for magnetic metals and some other magnets set the film's thinning and inner displacements and each slab's far face, which DFT holds as they are. r²SCAN+rVV10 in our DFT code (PAW, 480 eV, dipole correction) relaxed up to 6 Å on each side of the interface, and the same atoms of each slab alone, for up to three pairs of endings. The values are those of the pair with the highest work of separation less the cost of its two cuts, which is the potential's less what the bare slabs gain in DFT. Band edges are those of the unstrained bulk crystals in HSE06, plus any spin–orbit shift from r²SCAN in VASP, lined up by the atoms' potentials in each slab's middle, and followed to the interface along any field there.", "check_against_measurements": {"summary": "The valence offsets were compared with published measurements on 103 pairs, whatever face was measured, and the conduction offsets on 40, many of them derived from measured gaps. They were 0.91 and 0.93 eV off (root mean square). Half of the valence offsets were within 0.38 eV, but 19 missed by over 1 eV, and the worst by 3.9 eV. Sorted afterwards, those with a face that is said to be made neutral by a partly filled plane, or with a warning of a field, did no better than predicting no change, and those with a gap of over 6 eV were about 1.2 eV off. The work and the dipole are unchecked. About a fifth of the library was added after this comparison: most of its magnets, ordered alloys and semimetals, every crystal of over 24 atoms, and those with Pr, Nd or a noble gas.", "properties": {"valence offset": {"bar": "missed, with a mean error in a change of 0.92 eV, against a bar of 0.35 and 1.76 for predicting no change", "least_change_taken_as_resolved": "0.95 eV"}, "conduction offset": {"bar": "missed, with a mean error in a change of 0.70 eV, against a bar of 0.35 and 1.42 for predicting no change", "least_change_taken_as_resolved": "0.95 eV"}}}, "known_limit": "Our DFT code often warns that a k-mesh, which is shifted off Γ, lacks the crystal's symmetry. For 107 bulk crystals with that warning, the HSE06 gaps were within 0.1 eV of VASP's. Its effect on the slabs is untested.", "warnings": ["Nothing tests how far the two crystals would react in time, or whether this interface could be grown. Other faces, endings or oxygen contents can give very different values."], "caution": "Some of these results are doubtful; see the notes after them.", "substrate": {"formula": "Cu2ZnGeS4", "space_group": "I-42m", "lattice_lengths_A": [5.262, 5.262, 10.58], "face": "(110)", "cells_in_the_ending": 1, "outer_planes_before_relaxing": "CuS, ZnGeS₂ at 1.9 Å (the cut goes through a plane of Cu₂S₂, and leaves it partly filled, with CuS)", "on_the_relaxed_bare_face": "each element's outermost atom lies at a depth of 0.0 Å for S, 0.7 Å for Cu, 1.9 Å for Ge and 2.5 Å for Zn", "hse06_gap_eV": 1.66, "r2scan_rvv10_gap_without_spin_orbit_coupling_eV": 0.8, "spin_orbit_coupling_included": true, "bare_ionisation_energy_eV": 6.16, "bare_electron_affinity_eV": 4.49}, "film": {"formula": "ScPtSb", "space_group": "F-43m", "lattice_lengths_A": [6.338, 6.338, 6.338], "face": "(110)", "cells_in_the_ending": 1, "outer_planes_before_relaxing": "ScPtSb, ScPtSb at 2.2 Å", "on_the_relaxed_bare_face": "each element's outermost atom lies at a depth of 0.0 Å for Sb, 0.3 Å for Sc and 0.4 Å for Pt", "note": "The lattice lengths are the unstrained crystal's, and the bare levels the strained film's.", "hse06_gap_eV": 0.78, "r2scan_rvv10_gap_without_spin_orbit_coupling_eV": 0.75, "spin_orbit_coupling_included": true, "bare_ionisation_energy_eV": 3.91, "bare_electron_affinity_eV": 3.14}, "fit": "3 cells of ScPtSb(110) on 2 of Cu₂ZnGeS₄(110), with [1-1-2] along [1-10], in 78.7 Å² and 186 atoms; the film is strained by −3.6% and −4.1% in the plane and +3.3% along its normal", "values": {"valence_offset_eV": 1.56, "conduction_offset_eV": 0.68, "work_of_separation_J_per_m2": 1.29, "shortest_distance_across_A": 2.47, "interface_dipole_eV": -0.68, "alignment": "staggered (type II), with the lower conduction edge in Cu₂ZnGeS₄ and the higher valence edge in ScPtSb"}, "standard_errors": {}, "definitions": {"valence_offset_eV": "The film's valence edge less the substrate's.", "conduction_offset_eV": "The film's conduction edge less the substrate's.", "work_of_separation_J_per_m2": "The energy to part the interface into two relaxed slabs, with the film still strained.", "shortest_distance_across_A": "The shortest distance between an atom of the substrate and one of the film.", "interface_dipole_eV": "How far joining raises the film's levels against the substrate's, from where a common vacuum level puts them."}, "search": ["the learned potential PET-MAD, with D3's dispersion, relaxed 32 placings, and has a work of separation of 1.35 J/m² for this one", "Cu₂ZnGeS₄ ends, before relaxing and in one cell of its face, in CuS, ZnGeS₂ at 1.9 Å (the cut goes through a plane of Cu₂S₂, and leaves it partly filled, with CuS)", "ScPtSb ends, before relaxing and in one cell of its face, in ScPtSb, ScPtSb at 2.2 Å"], "other_endings": [], "bonding": "shortest distance across 2.47 Å (Sc–S, the film's atom first); contacts within 1.17 times their covalent radii and 0.7 Å of both atoms' shortest: Sc–S 5.1 per nm² at 2.47–3.01 Å, Pt–S 2.5 per nm² at 2.48–2.62 Å, Sb–Cu 5.1 per nm² at 2.54–2.82 Å, Pt–Cu 2.5 per nm² at 2.61–2.73 Å, Sb–Zn 1.3 per nm² at 2.95 Å", "structure": {"cell_A": [[4.282, 6.087, 0.0], [-8.654, 6.087, 0.0], [0.0, 0.0, 60.48]], "symbols": "Cu S Zn Ge S S S Cu Cu S Zn Ge S S S Cu Cu S Zn Ge S S S Cu Cu S Zn Ge S S S Cu Cu S Zn Ge S S S Cu Cu S Zn Ge S S S Cu Cu S Zn Ge S S S Cu Cu S Zn Ge S S S Cu Cu S Zn Ge S S S Cu Cu S Zn Ge S S S Cu Cu S Zn Ge S S S Cu Cu S Zn Ge S S S Cu Sc Pt Sb Sc Pt Sb Sc Pt Sb Sc Pt Sb Sc Pt Sb Sc Pt Sb Sc Pt Sb Sc Pt Sb Sc Pt Sb Sc Pt Sb Sc Pt Sb Sc Pt Sb Sc Pt Sb Sc Pt Sb Sc Pt Sb Sc Pt Sb Sc Pt Sb Sc Pt Sb Sc Pt Sb Sc Pt Sb Sc Pt Sb Sc Pt Sb Sc Pt Sb Sc Pt Sb Sc Pt Sb Sc Pt Sb Sc Pt Sb Sc Pt Sb Sc Pt Sb Sc Pt Sb", "substrate_atoms": 96, "positions_from_the_learned_potential_A": [[-0.78, 3.65, 8.48], [-1.23, 5.56, 7.75], [1.93, 3.35, 10.24], [-2.18, 6.0, 9.64], [2.1, 5.49, 9.58], [-0.02, 2.22, 9.84], [-1.11, 5.36, 11.56], [1.1, 5.99, 11.55], [-1.1, 3.1, 11.66], [-5.4, 8.33, 11.73], [-2.19, 6.09, 13.5], [-6.51, 9.13, 13.5], [0.0, 2.34, 13.5], [2.08, 5.29, 13.5], [-5.41, 8.36, 15.31], [-1.09, 3.04, 15.36], [1.05, 6.09, 15.36], [-1.09, 5.31, 15.42], [-6.51, 9.13, 17.22], [-2.19, 6.09, 17.22], [2.14, 5.39, 17.22], [-0.06, 2.25, 17.22], [-1.09, 5.31, 19.03], [1.05, 6.09, 19.08], [-1.09, 3.04, 19.08], [-5.41, 8.36, 19.14], [-2.19, 6.09, 20.95], [-6.51, 9.13, 20.95], [0.0, 2.34, 20.95], [2.08, 5.29, 20.95], [-5.41, 8.36, 22.75], [-1.09, 3.04, 22.81], [1.05, 6.09, 22.81], [-1.09, 5.31, 22.86], [2.09, 3.06, 24.6], [-2.17, 6.06, 24.7], [2.15, 5.39, 24.63], [-0.1, 2.26, 24.74], [-1.07, 5.29, 26.53], [1.04, 6.11, 26.44], [-0.97, 2.95, 26.77], [-5.46, 8.37, 26.49], [3.92, 6.32, 27.98], [-6.46, 9.12, 28.34], [0.03, 2.33, 28.76], [1.9, 5.28, 28.38], [-4.87, 8.48, 29.89], [-4.39, 6.19, 30.28], [-2.96, 9.74, 8.48], [-7.7, 5.56, 7.75], [-4.54, 3.35, 10.24], [-4.36, 12.09, 9.64], [-4.36, 5.49, 9.58], [-2.21, 8.31, 9.84], [-7.57, 5.36, 11.56], [-5.37, 5.99, 11.55], [-3.29, 9.19, 11.66], [1.07, 8.33, 11.73], [-8.65, 6.09, 13.5], [-4.33, 3.04, 13.5], [-2.18, 8.43, 13.5], [-4.39, 5.29, 13.5], [-3.23, 2.27, 15.31], [-3.28, 9.13, 15.36], [-5.42, 6.09, 15.36], [-7.55, 5.31, 15.42], [-0.05, 9.13, 17.22], [-8.65, 6.09, 17.22], [-4.32, 5.39, 17.22], [-2.25, 8.34, 17.22], [-7.55, 5.31, 19.03], [-5.42, 6.09, 19.08], [-3.28, 9.13, 19.08], [-3.23, 2.27, 19.14], [-8.65, 6.09, 20.95], [-0.05, 9.13, 20.95], [-2.18, 8.43, 20.95], [-4.39, 5.29, 20.95], [-3.23, 2.27, 22.75], [-3.28, 9.13, 22.81], [-5.42, 6.09, 22.81], [-7.55, 5.31, 22.86], [-0.06, 9.13, 24.61], [-0.0, 0.01, 24.63], [-4.33, 5.38, 24.65], [-2.26, 8.33, 24.72], [-3.32, 11.41, 26.48], [-5.48, 6.12, 26.46], [-3.32, 9.12, 26.58], [-3.16, 2.28, 26.49], [-1.98, 6.17, 28.54], [-4.34, 3.12, 28.17], [-2.16, 8.56, 28.47], [-4.24, 5.34, 28.2], [0.6, 8.22, 30.07], [0.35, 5.92, 30.09], [-4.15, 11.55, 52.45], [-6.28, 7.03, 52.35], [0.22, 2.53, 52.73], [-6.29, 8.44, 50.22], [-4.14, 9.98, 50.21], [-6.27, 5.44, 50.2], [-4.15, 11.47, 47.9], [-6.28, 6.93, 47.9], [0.21, 2.41, 47.9], [-6.29, 8.43, 45.59], [-4.14, 9.97, 45.59], [-6.27, 5.46, 45.58], [-4.15, 11.47, 43.27], [-6.28, 6.93, 43.27], [0.21, 2.41, 43.27], [-6.29, 8.43, 40.95], [-4.14, 9.97, 40.95], [-6.27, 5.46, 40.95], [-4.15, 11.47, 38.64], [-6.28, 6.93, 38.64], [0.21, 2.41, 38.64], [-6.3, 8.43, 36.36], [-4.14, 9.94, 36.32], [-6.28, 5.44, 36.36], [-4.17, 11.44, 34.05], [-6.31, 6.91, 34.1], [0.21, 2.42, 34.08], [-6.41, 8.39, 31.83], [-4.17, 9.89, 31.78], [-6.42, 5.48, 31.71], [0.19, 5.46, 52.45], [2.34, 7.03, 52.35], [0.19, 8.61, 52.73], [-1.95, 2.35, 50.22], [0.2, 3.89, 50.21], [2.35, 5.44, 50.2], [0.19, 5.38, 47.9], [2.34, 6.93, 47.9], [0.18, 8.5, 47.9], [-1.95, 2.34, 45.59], [0.2, 3.88, 45.59], [2.35, 5.46, 45.58], [0.19, 5.38, 43.27], [2.34, 6.93, 43.27], [0.18, 8.5, 43.27], [-1.95, 2.34, 40.95], [0.2, 3.88, 40.95], [2.35, 5.46, 40.95], [0.19, 5.38, 38.64], [2.34, 6.93, 38.64], [0.18, 8.5, 38.64], [-1.95, 2.36, 36.37], [0.19, 3.91, 36.35], [2.37, 5.46, 36.35], [0.2, 5.42, 34.02], [2.35, 6.96, 34.1], [0.19, 8.52, 34.0], [-1.85, 2.37, 31.77], [0.22, 4.01, 31.86], [2.47, 5.56, 31.75], [-4.12, 5.46, 52.45], [-1.97, 7.03, 52.35], [-4.12, 8.61, 52.73], [-1.98, 8.44, 50.22], [-4.11, 3.89, 50.21], [-1.96, 5.44, 50.2], [-4.12, 5.38, 47.9], [-1.97, 6.93, 47.9], [-4.13, 8.5, 47.9], [-1.98, 8.43, 45.59], [-4.11, 3.88, 45.59], [-1.96, 5.46, 45.58], [-4.12, 5.38, 43.27], [-1.97, 6.93, 43.27], [-4.13, 8.5, 43.27], [-1.98, 8.43, 40.95], [-4.11, 3.88, 40.95], [-1.96, 5.46, 40.95], [-4.12, 5.38, 38.64], [-1.97, 6.93, 38.64], [-4.13, 8.5, 38.64], [-1.97, 8.41, 36.29], [-4.11, 3.89, 36.32], [-1.96, 5.48, 36.29], [-4.12, 5.42, 34.01], [-1.95, 6.96, 33.87], [-4.13, 8.46, 34.01], [-1.95, 8.46, 31.36], [-4.12, 3.98, 31.82], [-1.97, 5.55, 31.48]], "relaxed_positions_A": [[-0.78, 3.65, 8.48], [-1.23, 5.56, 7.75], [1.93, 3.35, 10.24], [-2.18, 6.0, 9.64], [2.1, 5.49, 9.58], [-0.02, 2.22, 9.84], [-1.11, 5.36, 11.56], [1.1, 5.99, 11.55], [-1.1, 3.1, 11.66], [-5.4, 8.33, 11.73], [-2.19, 6.09, 13.5], [-6.51, 9.13, 13.5], [0.0, 2.34, 13.5], [2.08, 5.29, 13.5], [-5.41, 8.36, 15.31], [-1.09, 3.04, 15.36], [1.05, 6.09, 15.36], [-1.09, 5.31, 15.42], [-6.51, 9.13, 17.22], [-2.19, 6.09, 17.22], [2.14, 5.39, 17.22], [-0.06, 2.25, 17.22], [-1.09, 5.31, 19.03], [1.05, 6.09, 19.08], [-1.09, 3.04, 19.08], [-5.41, 8.36, 19.14], [-2.19, 6.09, 20.95], [-6.51, 9.13, 20.95], [0.0, 2.34, 20.95], [2.08, 5.29, 20.95], [-5.41, 8.36, 22.75], [-1.09, 3.04, 22.81], [1.05, 6.09, 22.81], [-1.09, 5.31, 22.86], [2.09, 3.06, 24.61], [-2.17, 6.06, 24.71], [2.15, 5.39, 24.64], [-0.11, 2.27, 24.73], [-1.06, 5.31, 26.54], [1.07, 6.09, 26.47], [-0.99, 3.0, 26.75], [-5.45, 8.35, 26.46], [3.94, 6.29, 28.08], [-6.44, 9.08, 28.36], [0.0, 2.35, 28.73], [1.91, 5.27, 28.41], [-4.82, 8.46, 29.91], [-4.46, 6.18, 30.3], [-2.96, 9.74, 8.48], [-7.7, 5.56, 7.75], [-4.54, 3.35, 10.24], [-4.36, 12.09, 9.64], [-4.36, 5.49, 9.58], [-2.21, 8.31, 9.84], [-7.57, 5.36, 11.56], [-5.37, 5.99, 11.55], [-3.29, 9.19, 11.66], [1.07, 8.33, 11.73], [-8.65, 6.09, 13.5], [-4.33, 3.04, 13.5], [-2.18, 8.43, 13.5], [-4.39, 5.29, 13.5], [-3.23, 2.27, 15.31], [-3.28, 9.13, 15.36], [-5.42, 6.09, 15.36], [-7.55, 5.31, 15.42], [-0.05, 9.13, 17.22], [-8.65, 6.09, 17.22], [-4.32, 5.39, 17.22], [-2.25, 8.34, 17.22], [-7.55, 5.31, 19.03], [-5.42, 6.09, 19.08], [-3.28, 9.13, 19.08], [-3.23, 2.27, 19.14], [-8.65, 6.09, 20.95], [-0.05, 9.13, 20.95], [-2.18, 8.43, 20.95], [-4.39, 5.29, 20.95], [-3.23, 2.27, 22.75], [-3.28, 9.13, 22.81], [-5.42, 6.09, 22.81], [-7.55, 5.31, 22.86], [-0.05, 9.14, 24.63], [0.0, 0.02, 24.65], [-4.33, 5.38, 24.65], [-2.25, 8.33, 24.69], [-3.33, 11.41, 26.51], [-5.47, 6.1, 26.49], [-3.32, 9.11, 26.54], [-3.16, 2.27, 26.49], [-1.96, 6.2, 28.61], [-4.34, 3.12, 28.18], [-2.18, 8.57, 28.42], [-4.21, 5.34, 28.23], [0.56, 8.21, 30.07], [0.33, 5.9, 30.11], [-4.16, 11.56, 52.48], [-6.29, 7.04, 52.38], [0.21, 2.54, 52.76], [-6.3, 8.45, 50.24], [-4.15, 9.99, 50.24], [-6.28, 5.45, 50.23], [-4.16, 11.48, 47.93], [-6.29, 6.94, 47.93], [0.21, 2.42, 47.93], [-6.3, 8.44, 45.61], [-4.15, 9.98, 45.61], [-6.28, 5.47, 45.61], [-4.16, 11.48, 43.3], [-6.29, 6.94, 43.3], [0.21, 2.42, 43.29], [-6.3, 8.44, 40.98], [-4.15, 9.98, 40.98], [-6.28, 5.47, 40.98], [-4.16, 11.48, 38.66], [-6.29, 6.94, 38.66], [0.21, 2.42, 38.66], [-6.3, 8.44, 36.38], [-4.14, 9.96, 36.35], [-6.28, 5.46, 36.38], [-4.16, 11.45, 34.07], [-6.31, 6.94, 34.13], [0.2, 2.42, 34.1], [-6.38, 8.35, 31.82], [-4.18, 9.89, 31.83], [-6.43, 5.48, 31.73], [0.18, 5.47, 52.48], [2.34, 7.04, 52.38], [0.18, 8.62, 52.76], [-1.96, 2.36, 50.24], [0.19, 3.9, 50.24], [2.35, 5.45, 50.23], [0.18, 5.39, 47.93], [2.33, 6.94, 47.93], [0.18, 8.51, 47.93], [-1.96, 2.35, 45.61], [0.19, 3.89, 45.61], [2.35, 5.47, 45.61], [0.18, 5.39, 43.3], [2.33, 6.94, 43.3], [0.18, 8.51, 43.29], [-1.96, 2.35, 40.98], [0.19, 3.89, 40.98], [2.35, 5.47, 40.98], [0.18, 5.39, 38.66], [2.33, 6.94, 38.66], [0.18, 8.51, 38.66], [-1.96, 2.37, 36.38], [0.19, 3.92, 36.36], [2.36, 5.47, 36.37], [0.21, 5.41, 34.04], [2.34, 6.98, 34.12], [0.18, 8.52, 34.04], [-1.88, 2.36, 31.77], [0.22, 3.99, 31.88], [2.47, 5.56, 31.77], [-4.13, 5.47, 52.48], [-1.98, 7.04, 52.38], [-4.13, 8.62, 52.76], [-1.99, 8.45, 50.24], [-4.12, 3.9, 50.24], [-1.96, 5.45, 50.23], [-4.13, 5.39, 47.93], [-1.98, 6.94, 47.93], [-4.14, 8.51, 47.93], [-1.99, 8.44, 45.61], [-4.12, 3.89, 45.61], [-1.96, 5.47, 45.61], [-4.13, 5.39, 43.3], [-1.98, 6.94, 43.3], [-4.14, 8.51, 43.29], [-1.99, 8.44, 40.98], [-4.12, 3.89, 40.98], [-1.96, 5.47, 40.98], [-4.13, 5.39, 38.66], [-1.98, 6.94, 38.66], [-4.14, 8.51, 38.66], [-1.98, 8.42, 36.31], [-4.12, 3.9, 36.35], [-1.97, 5.48, 36.31], [-4.15, 5.42, 34.03], [-1.95, 6.97, 33.93], [-4.14, 8.47, 34.04], [-1.94, 8.46, 31.42], [-4.13, 3.97, 31.88], [-1.99, 5.53, 31.48]], "largest_force_eV_per_A": 0.032}, "notes_on_the_results": {"warnings": ["Cu₂ZnGeS₄'s bare levels, and so the dipole, are those of its partly filled plane, and may be far from a real surface's. So may the line-up, where the crystals hardly bond.", "In the slab of ScPtSb, the elements' potentials have shifted from the bulk's by amounts that differ by 0.34 eV, and their mean places its edges.", "Alone, the slab of ScPtSb has states deep in its gap, as a face that isn't fully reconstructed does. Its bare levels, the dipole and the work may therefore be far from a real surface's, and so may the line-up where the crystals hardly bond."]}, "run_times": ["structure search with the learned potential PET-MAD and D3 (186 atoms): 303 s on 16 vCPUs (AMD EPYC).", "r²SCAN+rVV10 potentials and edges of a bulk crystal in our DFT code, 2 runs (3 to 8 atoms): 5 to 7 s each on 16 vCPUs (AMD EPYC).", "HSE06 band edges of a bulk crystal in our DFT code, 2 runs (3 to 8 atoms): 10 to 18 s each on 16 vCPUs (AMD EPYC).", "r²SCAN+rVV10 relaxation of a slab in our DFT code, 3 runs (90 to 186 atoms): 90 to 836 s each on 16 vCPUs (Intel Xeon).", "r²SCAN+rVV10 single point of a slab in our DFT code, 3 runs (90 to 186 atoms): 67 to 591 s each on 16 vCPUs (Intel Xeon)."]}